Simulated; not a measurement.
{"material": "Pm-3m CoAl(100) on Fm-3m GeTe(100)", "family": "metals on semiconductors and insulators", "design": {"substrate": "GeTe Fm-3m", "film": "CoAl", "fit": 1}, "method": "One abrupt interface between two stoichiometric slabs in vacuum, at 0 K, with the film strained to the substrate. Indices are on the axes of each space group's standard setting. Each crystal was relaxed beforehand in r²SCAN+rVV10 in VASP. The learned potential PET-MAD ranked its faces and endings, and with D3 chose the arrangement, and but for magnetic metals and some other magnets set the film's thinning and inner displacements and each slab's far face, which DFT holds as they are. r²SCAN+rVV10 in our DFT code (PAW, 480 eV, dipole correction) relaxed up to 6 Å on each side of the interface, and the same atoms of each slab alone, for up to three pairs of endings. The values are those of the pair with the highest work of separation less the cost of its two cuts, which is the potential's less what the bare slabs gain in DFT. Band edges are those of the unstrained bulk crystals in HSE06, plus any spin–orbit shift from r²SCAN in VASP, lined up by the atoms' potentials in each slab's middle, and followed to the interface along any field there.", "check_against_measurements": {"summary": "The barriers were compared with published measurements on 249 pairs, whatever face was measured and with a pair's two barriers related by its measured gap, and were 0.45 eV off for electrons and 0.53 for holes (root mean square), with the largest misses on wide gaps. Their differences between two substrates under one metal beat predicting none, though for electrons only narrowly without the gaps of over 5 eV, but those between two metals on one substrate didn't: they were 0.44 eV off against 0.38, though 70% of those measured at 0.2 eV or more had the right sign. The works were compared with those of 62 pairs, mostly from liquid drops on ceramics or glass and then raised by 28% (the median by which the solid metals' calculated surface energies exceed their liquids' measured surface tensions), and were 0.76 J/m² too high on average, most of all on nitrides, SiC and diamond, and their differences were worse than predicting none (1.04 against 0.54 J/m²). The dipole is unchecked. Where two metals' barriers were calculated to differ by 0.65 eV or more, the measured difference was typically a third of that, so a ranking of metals is the calculation's, and may not hold in real contacts. The 25 electron barriers that were calculated at 0.6 eV or less, with 1.5 eV or more for holes, were 0.5 eV too low on average. About a fifth of the library was added after this comparison: most of its magnets, ordered alloys and semimetals, every crystal of over 24 atoms, and those with Pr, Nd or a noble gas. Eleven electron barriers with those metals, seven of them Cr's, were then 0.77 eV off, or 0.43 without Cr on BN, which was 2.2 eV too low. Three more were stopped unfinished.", "properties": {"electron barrier": {"bar": "missed, with an error in a change of substrate of 0.63 eV, against a bar of 0.40 and 1.31 for predicting no change", "least_change_taken_as_resolved": "0.65 eV"}, "hole barrier": {"bar": "missed, with an error in a change of substrate of 0.80 eV, against a bar of 0.40 and 1.71 for predicting no change", "least_change_taken_as_resolved": "0.8 eV"}}, "failed": {"a barrier's change between two metals on one substrate": "an error of 0.44 eV, against a bar of 0.40 and 0.38 for predicting no change", "work of separation": "an error in a change of 1.04 J/m², against a bar of 0.45 and 0.54 for predicting no change"}}, "known_limit": "Against measurements of liquid metals on crystals with a gap, this method's works of separation did worse than predicting no change. They are those of ideal, clean faces, and can be many times the measured ones, above all on diamond, SiC and nitrides. Our DFT code often warns that a k-mesh, which is shifted off Γ, lacks the crystal's symmetry. For 107 bulk crystals with that warning, the HSE06 gaps were within 0.1 eV of VASP's. Its effect on the slabs is untested.", "warnings": ["Spin–orbit coupling may close or invert GeTe's gap, which these edges don't allow for, so they may be out by a few tenths of an eV.", "Nothing tests how far the two crystals would react in time, or whether this interface could be grown. Other faces, endings or oxygen contents can give very different values."], "caution": "Some of these results are doubtful; see the notes after them.", "substrate": {"formula": "GeTe", "space_group": "Fm-3m", "lattice_lengths_A": [5.945, 5.945, 5.945], "face": "(100)", "cells_in_the_ending": 1, "outer_planes_before_relaxing": "GeTe, GeTe at 3.0 Å", "on_the_relaxed_bare_face": "each element's outermost atom lies at a depth of 0.0 Å for Te and 0.2 Å for Ge", "hse06_gap_eV": 0.28, "r2scan_rvv10_gap_without_spin_orbit_coupling_eV": 0.12, "spin_orbit_coupling_included": true, "bare_ionisation_energy_eV": 4.28, "bare_electron_affinity_eV": 4.0}, "film": {"formula": "CoAl", "space_group": "Pm-3m", "lattice_lengths_A": [2.817, 2.817, 2.817], "face": "(100)", "cells_in_the_ending": 1, "outer_planes_before_relaxing": "Co, Al at 1.4 Å, Co at 2.8 Å", "on_the_relaxed_bare_face": "each element's outermost atom lies at a depth of 0.0 Å for Co and 1.3 Å for Al", "note": "The lattice lengths are the unstrained crystal's, and the bare levels the strained film's.", "bare_work_function_eV": 4.35}, "fit": "9 cells of CoAl(100) on 4 of GeTe(100), with [001] along [011], in 70.7 Å² and 154 atoms; the film is strained by −0.5% and −0.5% in the plane and +0.5% along its normal", "values": {"electron_barrier_eV": 0.35, "hole_barrier_eV": -0.07, "work_of_separation_J_per_m2": 3.57, "shortest_distance_across_A": 2.26, "interface_dipole_eV": -0.01}, "standard_errors": {"electron_barrier_eV": 0.2, "hole_barrier_eV": 0.2, "interface_dipole_eV": 0.2}, "definitions": {"electron_barrier_eV": "The substrate's conduction edge less the Fermi level.", "hole_barrier_eV": "The Fermi level less the substrate's valence edge.", "work_of_separation_J_per_m2": "The energy to part the interface into two relaxed slabs, with the film still strained.", "shortest_distance_across_A": "The shortest distance between an atom of the substrate and one of the film.", "interface_dipole_eV": "How far joining raises the film's levels against the substrate's, from where a common vacuum level puts them.", "standard_errors": "Rough allowances for tied endings, a field in a slab, charge in r²SCAN's bands or a semimetal's gap on the k-mesh. They aren't statistical, and leave out the method's own error."}, "search": ["the learned potential PET-MAD, with D3's dispersion, relaxed 32 placings of 2 pairs of endings, and has a work of separation of 3.66 J/m² for this one", "GeTe ends, before relaxing and in one cell of its face, in GeTe, GeTe at 3.0 Å", "CoAl ends, before relaxing and in one cell of its face, in Co, Al at 1.4 Å, Co at 2.8 Å"], "other_endings": [], "bonding": "shortest distance across 2.26 Å (Co–Ge, the film's atom first); contacts within 1.17 times their covalent radii and 0.7 Å of both atoms' shortest: Co–Ge 22.6 per nm² at 2.26–2.63 Å, Co–Te 12.7 per nm² at 2.53–2.73 Å, Al–Ge 5.7 per nm² at 2.77 Å", "structure": {"cell_A": [[8.407, 0.0, 0.0], [0.0, 8.407, 0.0], [0.0, 0.0, 50.4]], "symbols": "Ge Te Ge Te Ge Te Ge Te Ge Te Ge Te Ge Te Ge Te Ge Te Ge Te Ge Te Ge Te Ge Te Ge Te Ge Te Ge Te Ge Te Ge Te Ge Te Ge Te Ge Te Ge Te Ge Te Ge Te Ge Te Ge Te Ge Te Ge Te Ge Te Ge Te Ge Te Ge Te Al Co Al Co Al Co Al Co Al Co Al Co Al Co Al Co Al Co Al Co Al Co Al Co Al Co Al Co Al Co Al Co Al Co Al Co Al Co Al Co Al Co Al Co Al Co Al Co Al Co Al Co Al Co Al Co Al Co Al Co Al Co Al Co Al Co Al Co Al Co Al Co Al Co Al Co Al Co Al Co Al Co Al Co Al Co Al Co Al Co", "substrate_atoms": 64, "positions_from_the_learned_potential_A": [[2.1, 2.27, 7.38], [0.0, 8.29, 7.2], [8.4, 0.09, 10.04], [2.1, 2.0, 10.16], [2.1, 2.1, 13.18], [0.0, 0.0, 13.18], [0.0, 0.0, 16.15], [2.1, 2.1, 16.15], [2.1, 2.1, 19.12], [0.0, 0.0, 19.12], [0.0, 0.0, 22.1], [2.1, 2.1, 22.1], [2.1, 1.84, 24.83], [0.02, 0.05, 25.04], [0.55, 0.66, 29.18], [2.17, 2.29, 27.66], [2.1, 6.47, 7.38], [0.0, 4.08, 7.2], [8.4, 4.3, 10.04], [2.1, 6.2, 10.16], [2.1, 6.31, 13.18], [0.0, 4.2, 13.18], [0.0, 4.2, 16.15], [2.1, 6.31, 16.15], [2.1, 6.31, 19.12], [0.0, 4.2, 19.12], [0.0, 4.2, 22.1], [2.1, 6.31, 22.1], [2.1, 6.07, 24.94], [0.02, 4.23, 25.02], [0.54, 3.93, 29.18], [2.2, 6.46, 28.37], [6.31, 2.27, 7.38], [4.2, 8.29, 7.2], [4.2, 0.09, 10.04], [6.31, 2.0, 10.16], [6.31, 2.1, 13.18], [4.2, 0.0, 13.18], [4.2, 0.0, 16.15], [6.31, 2.1, 16.15], [6.31, 2.1, 19.12], [4.2, 0.0, 19.12], [4.2, 0.0, 22.1], [6.31, 2.1, 22.1], [6.3, 1.87, 24.95], [4.19, 0.05, 25.03], [3.81, 0.66, 29.18], [6.36, 2.32, 28.37], [6.31, 6.47, 7.38], [4.2, 4.08, 7.2], [4.2, 4.3, 10.04], [6.31, 6.2, 10.16], [6.31, 6.31, 13.18], [4.2, 4.2, 13.18], [4.2, 4.2, 16.15], [6.31, 6.31, 16.15], [6.31, 6.31, 19.12], [4.2, 4.2, 19.12], [4.2, 4.2, 22.1], [6.31, 6.31, 22.1], [6.31, 6.05, 24.98], [4.2, 4.23, 25.02], [3.82, 3.93, 29.18], [6.38, 6.48, 28.92], [6.38, 6.48, 43.2], [4.98, 7.88, 41.86], [6.38, 6.48, 40.41], [4.98, 7.88, 39.01], [6.38, 6.48, 37.6], [4.98, 7.88, 36.19], [6.38, 6.48, 34.81], [4.97, 7.9, 33.41], [6.38, 6.49, 32.1], [5.04, 7.82, 30.63], [0.78, 6.48, 43.2], [7.78, 7.88, 41.86], [0.78, 6.48, 40.41], [7.79, 7.88, 39.01], [0.78, 6.48, 37.6], [7.79, 7.88, 36.19], [0.79, 6.48, 34.79], [7.8, 7.9, 33.41], [0.77, 6.49, 31.96], [7.72, 7.82, 30.62], [3.58, 6.48, 43.2], [2.18, 7.88, 41.86], [3.58, 6.48, 40.41], [2.18, 7.88, 39.01], [3.58, 6.48, 37.6], [2.18, 7.88, 36.19], [3.58, 6.48, 34.79], [2.18, 7.89, 33.37], [3.59, 6.49, 31.96], [2.18, 7.84, 30.5], [6.38, 3.68, 43.2], [4.98, 5.08, 41.86], [6.38, 3.68, 40.41], [4.98, 5.08, 39.01], [6.38, 3.68, 37.6], [4.98, 5.08, 36.19], [6.38, 3.68, 34.79], [4.97, 5.07, 33.41], [6.38, 3.69, 31.96], [5.05, 5.15, 30.64], [0.78, 3.68, 43.2], [7.78, 5.08, 41.86], [0.78, 3.68, 40.41], [7.79, 5.08, 39.01], [0.78, 3.68, 37.6], [7.79, 5.08, 36.19], [0.78, 3.68, 34.78], [7.8, 5.07, 33.41], [0.78, 3.68, 31.93], [7.72, 5.15, 30.64], [3.58, 3.68, 43.2], [2.18, 5.08, 41.86], [3.58, 3.68, 40.41], [2.18, 5.08, 39.01], [3.58, 3.68, 37.6], [2.18, 5.08, 36.19], [3.58, 3.68, 34.78], [2.18, 5.07, 33.37], [3.58, 3.68, 31.93], [2.18, 5.13, 30.52], [6.38, 0.88, 43.2], [4.98, 2.28, 41.86], [6.38, 0.88, 40.41], [4.98, 2.28, 39.01], [6.38, 0.88, 37.6], [4.98, 2.28, 36.19], [6.38, 0.89, 34.79], [4.97, 2.28, 33.37], [6.38, 0.87, 31.96], [5.03, 2.28, 30.52], [0.78, 0.88, 43.2], [7.78, 2.28, 41.86], [0.78, 0.88, 40.41], [7.79, 2.28, 39.01], [0.78, 0.88, 37.6], [7.79, 2.28, 36.19], [0.78, 0.89, 34.78], [7.79, 2.28, 33.37], [0.78, 0.88, 31.93], [7.73, 2.28, 30.51], [3.58, 0.88, 43.2], [2.18, 2.28, 41.86], [3.58, 0.88, 40.41], [2.18, 2.28, 39.01], [3.58, 0.88, 37.6], [2.18, 2.28, 36.19], [3.58, 0.88, 34.78], [2.18, 2.28, 33.35], [3.58, 0.88, 31.93], [2.18, 2.28, 30.38]], "relaxed_positions_A": [[2.1, 2.27, 7.38], [0.0, 8.29, 7.2], [8.4, 0.09, 10.04], [2.1, 2.0, 10.16], [2.1, 2.1, 13.18], [0.0, 0.0, 13.18], [0.0, 0.0, 16.15], [2.1, 2.1, 16.15], [2.1, 2.1, 19.12], [0.0, 0.0, 19.12], [0.0, 0.0, 22.1], [2.1, 2.1, 22.1], [2.09, 1.77, 24.8], [-0.01, -0.04, 25.02], [0.54, 0.66, 29.17], [2.18, 2.32, 27.66], [2.1, 6.47, 7.38], [0.0, 4.08, 7.2], [8.4, 4.3, 10.04], [2.1, 6.2, 10.16], [2.1, 6.31, 13.18], [0.0, 4.2, 13.18], [0.0, 4.2, 16.15], [2.1, 6.31, 16.15], [2.1, 6.31, 19.12], [0.0, 4.2, 19.12], [0.0, 4.2, 22.1], [2.1, 6.31, 22.1], [2.09, 6.07, 24.91], [-0.0, 4.17, 24.99], [0.54, 3.95, 29.18], [2.19, 6.46, 28.33], [6.31, 2.27, 7.38], [4.2, 8.29, 7.2], [4.2, 0.09, 10.04], [6.31, 2.0, 10.16], [6.31, 2.1, 13.18], [4.2, 0.0, 13.18], [4.2, 0.0, 16.15], [6.31, 2.1, 16.15], [6.31, 2.1, 19.12], [4.2, 0.0, 19.12], [4.2, 0.0, 22.1], [6.31, 2.1, 22.1], [6.3, 1.87, 24.92], [4.21, -0.04, 25.01], [3.82, 0.66, 29.17], [6.37, 2.34, 28.32], [6.31, 6.47, 7.38], [4.2, 4.08, 7.2], [4.2, 4.3, 10.04], [6.31, 6.2, 10.16], [6.31, 6.31, 13.18], [4.2, 4.2, 13.18], [4.2, 4.2, 16.15], [6.31, 6.31, 16.15], [6.31, 6.31, 19.12], [4.2, 4.2, 19.12], [4.2, 4.2, 22.1], [6.31, 6.31, 22.1], [6.3, 6.05, 24.89], [4.21, 4.18, 24.98], [3.83, 3.95, 29.18], [6.38, 6.49, 28.95], [6.38, 6.5, 43.23], [4.98, 7.9, 41.9], [6.38, 6.5, 40.44], [4.98, 7.9, 39.04], [6.38, 6.5, 37.64], [4.98, 7.9, 36.22], [6.38, 6.5, 34.82], [4.97, 7.91, 33.42], [6.38, 6.5, 32.11], [5.05, 7.83, 30.63], [0.78, 6.5, 43.23], [7.78, 7.9, 41.9], [0.78, 6.5, 40.44], [7.79, 7.9, 39.04], [0.78, 6.5, 37.64], [7.78, 7.9, 36.22], [0.78, 6.5, 34.8], [7.8, 7.91, 33.42], [0.77, 6.5, 31.95], [7.72, 7.83, 30.63], [3.58, 6.5, 43.23], [2.18, 7.9, 41.9], [3.58, 6.5, 40.44], [2.18, 7.9, 39.04], [3.58, 6.5, 37.64], [2.18, 7.9, 36.22], [3.58, 6.5, 34.8], [2.18, 7.91, 33.38], [3.58, 6.5, 31.96], [2.18, 7.86, 30.49], [6.38, 3.69, 43.23], [4.98, 5.09, 41.9], [6.38, 3.69, 40.44], [4.98, 5.09, 39.04], [6.38, 3.69, 37.64], [4.98, 5.09, 36.22], [6.38, 3.69, 34.8], [4.97, 5.08, 33.42], [6.38, 3.7, 31.96], [5.05, 5.17, 30.65], [0.78, 3.69, 43.23], [7.78, 5.09, 41.9], [0.78, 3.69, 40.44], [7.79, 5.09, 39.04], [0.78, 3.69, 37.64], [7.78, 5.09, 36.22], [0.78, 3.69, 34.8], [7.8, 5.08, 33.42], [0.78, 3.69, 31.93], [7.71, 5.17, 30.64], [3.58, 3.69, 43.23], [2.18, 5.09, 41.9], [3.58, 3.69, 40.44], [2.18, 5.09, 39.04], [3.58, 3.69, 37.64], [2.18, 5.09, 36.22], [3.58, 3.69, 34.8], [2.18, 5.09, 33.38], [3.58, 3.69, 31.93], [2.18, 5.12, 30.51], [6.38, 0.89, 43.23], [4.98, 2.29, 41.9], [6.38, 0.89, 40.44], [4.98, 2.29, 39.04], [6.38, 0.89, 37.64], [4.98, 2.29, 36.22], [6.38, 0.9, 34.8], [4.97, 2.29, 33.38], [6.38, 0.89, 31.95], [5.01, 2.3, 30.5], [0.78, 0.89, 43.23], [7.78, 2.29, 41.9], [0.78, 0.89, 40.44], [7.79, 2.29, 39.04], [0.78, 0.89, 37.64], [7.78, 2.29, 36.22], [0.78, 0.9, 34.8], [7.79, 2.29, 33.38], [0.78, 0.89, 31.92], [7.75, 2.3, 30.49], [3.58, 0.89, 43.23], [2.18, 2.29, 41.9], [3.58, 0.89, 40.44], [2.18, 2.29, 39.04], [3.58, 0.89, 37.64], [2.18, 2.29, 36.22], [3.58, 0.9, 34.8], [2.18, 2.29, 33.37], [3.58, 0.89, 31.93], [2.18, 2.29, 30.38]], "largest_force_eV_per_A": 0.013}, "notes_on_the_results": {"warnings": ["The Fermi level has reached r²SCAN's own valence band, whose carriers hold it back, so the barriers are less sure. The edges are read just behind the relaxed atoms.", "A negative barrier's size isn't reliable, since the edges were corrected after the charge had settled, and the k-mesh misses the band's extremum. It means that there is little or no barrier, and that the other is about the gap.", "The joined cell has rearranged, moving an atom of Ge in GeTe by 1.4 Å, and another search could end elsewhere."]}, "run_times": ["structure search with the learned potential PET-MAD and D3 (154 atoms): 212 s on 16 vCPUs (AMD EPYC).", "r²SCAN+rVV10 potentials and edges of a bulk crystal in our DFT code (2 atoms): 3 s on 16 vCPUs (AMD EPYC).", "HSE06 band edges of a bulk crystal in our DFT code (2 atoms): 5 s on 16 vCPUs (AMD EPYC).", "r²SCAN+rVV10 relaxation of a slab in our DFT code, 3 runs (64 to 154 atoms): 78 to 1,066 s each on 16 vCPUs (Intel Xeon).", "r²SCAN+rVV10 single point of a slab in our DFT code, 3 runs (64 to 154 atoms): 129 to 816 s each on 16 vCPUs (Intel Xeon)."]}